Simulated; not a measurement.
{"series": "Adsorption of HCOOH on bixbyite Y₂O₃(111)", "what_changes": "how the surface is ended", "about": "These values are gathered from the members' own records, and the series may have further members that aren't given here. A pair of members is compared in the methods that have both. The methods disagree on it if two put it in opposite orders, each by more than any stated margin, and it's otherwise too close to tell if one is within that margin. Signs are counted likewise. A percentage is null where the mean size is within the margin. Agreement between methods doesn't show that they're right.", "quantities": [{"quantity": "adsorption energy, in eV", "methods_and_checks": ["Plane-wave PAW DFT, with one adsorbate in a periodic slab's cell. A learned potential proposed the poses, r²SCAN+rVV10 relaxed the best, and the other functionals took its lowest structure, which they relaxed again on metals and left as it was elsewhere, so another form may be lower in them. Each value is for the lowest structure found in which the adsorbate stays whole, counted from the clean slab and the free adsorbate, and is negative for binding. A member that reacted in every start, or in effect in its lowest structure, is missing. Reactions weren't searched for and no barrier was calculated, so a member with no remark on a lower product may be only metastable too. Members can also differ in their cell, as each one's coverage shows, and unlike surfaces in their slab's thickness and in how fully they're ended."], "members": [{"member": "bare bixbyite Y₂O₃(111)", "note": "0.5 per nm²; O bonded to the surface's Y at 2.27 Å; the search also met a lower product of a reaction, at -3.45 eV in r²SCAN+rVV10", "r²SCAN+rVV10": -1.64, "rev-vdW-DF2": -1.39, "RPBE-D3": -1.08, "HSE06-D3": -1.69, "ωB97M-V": -1.68}, {"member": "fluorinated bixbyite Y₂O₃(111), with 3.1 bridging F per nm²", "note": "0.5 per nm²; O bonded to the surface's Y at 2.24 Å; the search also met a lower product of a reaction, at -2.69 eV in r²SCAN+rVV10; its class is unchecked against measurements", "r²SCAN+rVV10": -1.4, "rev-vdW-DF2": -1.12, "RPBE-D3": -0.76, "HSE06-D3": -1.42, "ωB97M-V": -1.41}, {"member": "hydroxylated bixbyite Y₂O₃(111), with 3.1 bridging OH per nm²", "note": "0.5 per nm²; O bonded to the surface's Y at 2.31 Å, hydrogen-bonded; the search also met a lower product of a reaction, at -2.77 eV in r²SCAN+rVV10; its class is unchecked against measurements", "r²SCAN+rVV10": -1.54, "rev-vdW-DF2": -1.27, "RPBE-D3": -0.91, "HSE06-D3": -1.53, "ωB97M-V": -1.51}], "agreement": {"margin": 0.05, "all methods": {"on_each_member's_sign": {"agree": 3, "disagree": 0}, "on_each_pair's_order": {"agree": 3, "disagree": 0}}, "rev-vdW-DF2 against r²SCAN+rVV10": {"on_each_member's_sign": {"agree": 3, "disagree": 0}, "on_each_pair's_order": {"agree": 3, "disagree": 0}, "mean_difference": 0.267, "mean_absolute_difference_as_percent_of_the_mean_size": 17.5, "mean_absolute_difference_in_changes_between_members_as_percent_of_their_mean_size": 12.5}, "RPBE-D3 against r²SCAN+rVV10": {"on_each_member's_sign": {"agree": 3, "disagree": 0}, "on_each_pair's_order": {"agree": 3, "disagree": 0}, "mean_difference": 0.61, "mean_absolute_difference_as_percent_of_the_mean_size": 40.0, "mean_absolute_difference_in_changes_between_members_as_percent_of_their_mean_size": 33.3}, "HSE06-D3 against r²SCAN+rVV10": {"on_each_member's_sign": {"agree": 3, "disagree": 0}, "on_each_pair's_order": {"agree": 3, "disagree": 0}, "mean_difference": -0.02, "mean_absolute_difference_as_percent_of_the_mean_size": 1.7, "mean_absolute_difference_in_changes_between_members_as_percent_of_their_mean_size": 25.0}, "ωB97M-V against r²SCAN+rVV10": {"on_each_member's_sign": {"agree": 3, "disagree": 0}, "on_each_pair's_order": {"agree": 3, "disagree": 0}, "mean_difference": -0.00667, "mean_absolute_difference_as_percent_of_the_mean_size": 1.7, "mean_absolute_difference_in_changes_between_members_as_percent_of_their_mean_size": 29.2}}}]}